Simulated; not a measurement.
{"property": "cleavage with guests", "host": "TaN", "host_structure": "WC-type", "plane": "(1 0 -1 0)", "guest": "Cu on Ta sites", "coverage": "2.95 per nm², which is 1 in 4 of the plane's own cells", "series": ["The cleavage of WC-type TaN on (1 0 -1 0), with guests on Ta sites, 1 in 4 cells", "The cleavage of WC-type TaN on (1 0 -1 0), with Cu on Ta sites"], "definition": "The guests lie in an ordered sheet at the cut. The work of separation is the energy to part the crystal at a cut, per unit area, and so is the sum of the two new faces' energies. The rigid one moves the two sides apart with no atom relaxed, and the traction is its slope with the opening. The relaxed work's change for each guest is the guest's energy on the new face less that in the crystal, which is the segregation energy in Rice and Wang's theory of embrittlement. A negative one weakens the crystal. The number of guests is fixed, as in a fast fracture, and every cell is neutral. The relaxed work takes them from their lowest form in the crystal to their lowest on a face, and the rigid one parts the crystal as it has relaxed around them. The rigid values are those of one cut. The cut one layer further along, or one that leaves the guests on the other half, can be weaker. Other defects of the same atoms in the crystal, such as an interstitial guest beside a vacancy, weren't searched, and may be lower. The z axis is the plane's normal, so a slab's upper face is (1 0 -1 0).", "method": "r²SCAN in VASP 6.6.1 (a patched build), on 40 sites that are 12.7 Å thick, in a cell of 5.87 × 6.47 Å at 63°, with about 12.5 Å of vacuum once they're apart. The learned potential PET-MAD ranked the plane's cuts, of which r²SCAN's lowest was taken, and searched the clean faces for a reconstruction in this cell. It then relaxed the guest from the faces' outermost Ta sites, and from each sort of Ta site in the crystal, in 34 relaxations. r²SCAN relaxed the lowest forms, and every value and structure here is DFT's. In the crystal the plane's lattice and the cell's lean were held, and its height relaxed on the coarser mesh, so the traction at no opening isn't quite zero. The guest was given no moment of its own in its relaxations. In the guest's relaxations, the host's own atoms were given moments only on a face whose clean form has some. Proposed forms in which a layer peels off were left out, since in a metastable crystal they begin another phase. So were clean faces on which the search's heat or hard shakes had put an atom on another element's site, or sunk one metal below another, which takes diffusion. The slab's middle, with 8 of its atoms, was held as in the crystal. The rest was relaxed on 16 k-points, and the energy is on 48 k-points, with Methfessel–Paxton smearing of 0.2 eV and, where its faces differ, a dipole correction. A relaxation had that only if the slab has a gap and its two vacuum levels differ by over 1 eV. The closed cell has the same points in the plane, and its cut was opened by lengthening its third vector, with fewer points along that as it opens, which can move the curve's tail by up to 3% of the work. All values are from plane waves to 600 eV and the PAW datasets Ta_sv_GW, N_GW_new and Cu_GW. Stresses were corrected for the basis's Pulay stress. Moments, parallel on each face, were tried on any d elements among the atoms that lose bonds, and then also on any C or N that loses about three or more. A magnetic state is given if it's over 4 meV lower, so where moments are just setting in, a traction can be too high by a few per cent of the peak. PBEsol, RPBE and r²SCAN+rVV10 repeated the key energies, and the traction at r²SCAN's peak, as single points on its structures, strained to their own lattices, but for r²SCAN+rVV10, which is on r²SCAN's. The other functionals had the starting moments of r²SCAN's magnetic states, and tried no others. Bader's charges are from critic2. Neighbours are listed out to 2.72 Å, or to 1.22 times the nearest one's distance if that is more, and gaps are those on the k-mesh. There is no spin–orbit coupling, zero-point motion or temperature.", "known_errors": "Values of this sort haven't been checked against measurements. In a few tests, a finer k-mesh, a thicker slab or single points in a second code, our DFT code, moved a guest's change in the relaxed work by about 0.01 eV, or under 1% of its cell's work. A harder search of 9 random cases moved none by over 0.01 eV. Those forms are included, but a face, or a guest on a site, may have a lower one too. The changes in the rigid work and the traction depend far more on the guest's form, and on how it lies to the cut: with N in AlN, two equally low forms give the first as 0.0 and −1.0 eV. ", "doubts": ["Some of these results are doubtful; see the notes after them."], "change_in_the_relaxed_work_eV_per_guest": {"r2SCAN": -0.56, "PBEsol": -0.33, "RPBE": -0.35, "r2SCAN+rVV10": -0.63}, "agreement_on_that_change": "The methods agree on the sign. They span 0.3 eV, or 64% of their mean size.", "change_in_the_relaxed_work_percent": {"r2SCAN": -6.4, "PBEsol": -3.7, "RPBE": -5.6, "r2SCAN+rVV10": -6.0}, "change_in_the_rigid_work_eV_per_guest": {"r2SCAN": -4.13, "PBEsol": -3.57, "RPBE": -3.61, "r2SCAN+rVV10": -4.18}, "change_in_the_peak_traction_percent": {"r2SCAN": -30.4, "PBEsol": -29.5, "RPBE": -32.2, "r2SCAN+rVV10": -29.4}, "agreement_on_the_traction's_change": "The methods agree on the sign. They span 2.8 percentage points, or 9% of their mean size.", "relaxed_work_of_separation_J_per_m2": {"with_guests": {"r2SCAN": 3.9, "PBEsol": 4.04, "RPBE": 2.75, "r2SCAN+rVV10": 4.64}, "clean": {"r2SCAN": 4.17, "PBEsol": 4.2, "RPBE": 2.92, "r2SCAN+rVV10": 4.94}}, "peak_traction_GPa": {"with_guests": {"r2SCAN": 43.8, "PBEsol": 44.4, "RPBE": 37.5, "r2SCAN+rVV10": 45.9}, "clean": {"r2SCAN": 62.9, "PBEsol": 63.0, "RPBE": 55.3, "r2SCAN+rVV10": 65.0}}, "cut": {"bonds_broken_in_the_cell": "8 Ta–N of 2.23 Å", "outermost_atoms": "4 N on the upper face and 4 Ta on the lower", "gap_between_its_atomic_planes_ang": 1.7}, "perfect_crystal_r2SCAN": {"space_group": "P-6m2 (187)", "conventional_cell_to_which_the_indices_refer": {"a_ang": 2.936, "c_ang": 2.885, "gamma": 120.0}, "atoms": [{"element": "Ta", "neighbours_ang": "6 N at 2.226", "bader_charge_e": 1.64}, {"element": "N", "neighbours_ang": "6 Ta at 2.226", "bader_charge_e": -1.64}]}, "guest_in_the_crystal_r2SCAN": {"distance_from_the_cut's_middle_ang": 0.88, "neighbours_ang": "4 N at 2.323, 2 N at 2.339, 2 Ta at 2.810", "bader_charge_e": 0.48, "expansion_along_the_normal_ang": 0.01, "starts_on_the_coarser_mesh": [{"start": "one of the search's", "ended": "as the one given"}], "structure": {"cell_ang": [[0.0, -5.872, 0.0], [5.769, -2.936, 0.0], [0.0, -1.468, 12.719]], "atoms_ang": ["N -1.501 0.083 1.726", "Ta 0.000 -2.937 3.363", "N -1.433 -1.468 4.230", "Ta 0.000 -4.404 5.926", "N -1.437 -2.935 6.781", "Ta 0.000 -5.870 8.482", "N -1.433 -4.409 9.328", "Ta 0.000 -7.359 11.045", "N -1.434 -5.871 11.897", "Ta 2.810 -1.468 0.860", "N 1.501 0.083 1.726", "Ta 2.885 -2.936 3.392", "N 1.433 -1.468 4.230", "Ta 2.883 -4.404 5.935", "N 1.437 -2.935 6.781", "Ta 2.884 -5.871 8.472", "N 1.433 -4.409 9.328", "Ta 2.884 -7.339 11.008", "N 1.434 -5.871 11.897", "Ta 5.769 -1.468 0.909", "N 4.271 -0.085 1.726", "Ta 5.769 -2.937 3.363", "N 4.343 -1.469 4.250", "Ta 5.769 -4.404 5.920", "N 4.332 -2.937 6.781", "Ta 5.769 -5.872 8.482", "N 4.337 -4.397 9.327", "Ta 5.769 -7.318 11.048", "N 4.286 -5.871 11.777", "Ta 8.728 -1.468 0.860", "N 7.268 -0.085 1.726", "Ta 8.654 -2.936 3.392", "N 7.195 -1.469 4.250", "Ta 8.656 -4.404 5.935", "N 7.207 -2.937 6.781", "Ta 8.654 -5.871 8.472", "N 7.202 -4.397 9.327", "Ta 8.654 -7.339 11.008", "N 7.253 -5.871 11.777", "Cu 0.000 -1.471 0.866"]}}, "guest_on_a_face_r2SCAN": {"face": "lower", "height_over_the_host's_outermost_atom_ang": -0.77, "neighbours_ang": "4 N at 2.284", "bader_charge_e": 0.26, "work_function_eV": {"upper_face": 5.43, "lower_face": 4.56}, "starts_on_the_coarser_mesh": [{"start": "one of the search's", "ended": "as the one given"}], "structure": {"cell_ang": [[0.0, -5.872, 0.0], [5.769, -2.936, 0.0], [0.0, 0.0, 23.5]], "atoms_ang": ["N -0.046 0.083 6.059", "Ta -0.013 -2.943 8.753", "N -1.449 -1.468 9.681", "Ta 0.000 -4.403 11.335", "N -1.442 -2.935 12.183", "Ta 0.000 -5.871 13.889", "N -1.441 -4.403 14.731", "Ta 0.001 -7.339 16.491", "N -1.442 -5.871 17.088", "Ta 4.207 -1.468 6.438", "N 2.931 0.083 6.059", "Ta 2.898 -2.943 8.753", "N 1.443 -1.468 9.643", "Ta 2.885 -4.403 11.335", "N 1.443 -2.935 12.183", "Ta 2.885 -5.871 13.889", "N 1.443 -4.403 14.731", "Ta 2.884 -7.339 16.491", "N 1.443 -5.871 17.089", "Ta 7.212 -1.468 6.360", "N 5.723 -0.082 6.059", "Ta 5.756 -2.928 8.753", "N 4.334 -1.468 9.681", "Ta 5.769 -4.403 11.335", "N 4.327 -2.935 12.183", "Ta 5.769 -5.871 13.889", "N 4.326 -4.403 14.731", "Ta 5.769 -7.339 16.491", "N 4.327 -5.871 17.088", "Ta 10.216 -1.468 6.438", "N 8.700 -0.082 6.059", "Ta 8.667 -2.928 8.753", "N 7.212 -1.468 9.663", "Ta 8.654 -4.403 11.335", "N 7.212 -2.935 12.183", "Ta 8.654 -5.871 13.889", "N 7.212 -4.403 14.733", "Ta 8.654 -7.339 16.491", "N 7.212 -5.871 17.089", "Cu 1.443 -1.468 6.833"]}}, "clean_slab_r2SCAN": {"work_function_eV": {"upper_face": 5.45, "lower_face": 3.86}, "largest_move_from_the_crystal's_sites_ang": 1.84}, "rigid_opening_with_guests_r2SCAN": {"columns": ["opening_ang", "energy_J_per_m2", "traction_GPa", "largest_moment_muB"], "rows": ["0 | 0.0 | 0.08 | –", "0.25 | 0.54 | 36.7 | –", "0.45 | 1.368 | 43.8 | –", "0.65 | 2.233 | 41.8 | –", "0.9 | 3.186 | 34.0 | –", "1.4 | 4.292 | 10.5 | 0.48", "2.2 | 4.711 | 2.8 | 0.62", "apart | 4.986 | – | 0.58"]}, "rigid_opening_clean_r2SCAN": {"columns": ["opening_ang", "energy_J_per_m2", "traction_GPa", "largest_moment_muB"], "rows": ["0 | 0.0 | 0.01 | –", "0.25 | 0.727 | 50.0 | –", "0.45 | 1.879 | 62.3 | –", "0.51 | 2.256 | 62.9 | –", "0.65 | 3.128 | 60.9 | –", "0.9 | 4.535 | 50.7 | –", "1.4 | 6.119 | 12.6 | 0.72", "2.2 | 6.695 | 3.99 | 0.78", "apart | 6.938 | – | 0.2"]}, "notes_on_the_results": {"doubts": ["From either of two starts, a single point for PBEsol's value kept under half the moments of the state that it repeats, so it may be another magnetic state's.", "From either of two starts, a single point for RPBE's value kept under half the moments of the state that it repeats, so it may be another magnetic state's.", "r²SCAN gave the host's atoms at the faces moments of up to 0.58 μB, though the crystal isn't a magnet. It tends to overstate metals' magnetism.", "Even in the plane's own cell, the clean faces are a reconstruction that the search found, and which may need heat to form. Relaxed as they were cut, their work without spin is 1.98 J/m², or 48%, higher."]}, "run_times": ["r²SCAN relaxation of the crystal, in VASP (2 atoms): 229 s on 16 vCPUs (AMD EPYC).", "a search of cuts and their faces on the learned potential PET-MAD (10 atoms): 109 s on 16 vCPUs (AMD EPYC).", "r²SCAN relaxation of a slab, in VASP, 2 runs (10 atoms): 263 to 290 s each on 16 vCPUs (AMD EPYC).", "r²SCAN trial of moments, in VASP (10 atoms): 219 s on 16 vCPUs (AMD EPYC).", "r²SCAN relaxation of a slab, from a shake, in VASP (10 atoms): 478 s on 16 vCPUs (AMD EPYC).", "a search of faces in a wider cell on the learned potential PET-MAD (40 atoms): 562 s on 16 vCPUs (AMD EPYC).", "r²SCAN relaxation of a slab, in VASP, 2 runs (40 atoms): 622 to 3,385 s each on 32 vCPUs (AMD EPYC).", "r²SCAN trial of moments, in VASP (40 atoms): 1,871 s on 32 vCPUs (Intel Xeon).", "r²SCAN relaxation of a slab, from a shake, in VASP (40 atoms): 2,639 s on 32 vCPUs (AMD EPYC).", "a search of a guest's sites on the learned potential PET-MAD (40 atoms): 95 s on 16 vCPUs (AMD EPYC).", "r²SCAN single point of the closed cell, in VASP, 3 runs (40 atoms): 424 to 1,461 s each on 32 vCPUs (AMD EPYC).", "r²SCAN single point of a slab, in VASP, 4 runs (40 atoms): 1,896 to 6,333 s each on 32 vCPUs (AMD EPYC).", "r²SCAN single point of a partly opened cut, in VASP, 13 runs (40 atoms): 965 to 8,095 s each on 32 vCPUs (AMD EPYC, Intel Xeon).", "PBEsol relaxation of the crystal, in VASP (2 atoms): 56 s on 16 vCPUs (AMD EPYC).", "PBEsol single point of the closed cell, in VASP, 2 runs (40 atoms): 699 to 1,059 s each on 32 vCPUs (AMD EPYC).", "PBEsol single point of a slab, in VASP, 6 runs (40 atoms): 795 to 3,602 s each on 32 vCPUs (AMD EPYC, Intel Xeon).", "PBEsol single point of a partly opened cut, in VASP, 2 runs (40 atoms): 984 to 1,162 s each on 32 vCPUs (AMD EPYC).", "RPBE relaxation of the crystal, in VASP (2 atoms): 53 s on 16 vCPUs (AMD EPYC).", "RPBE single point of the closed cell, in VASP, 2 runs (40 atoms): 761 to 2,816 s each on 32 vCPUs (AMD EPYC).", "RPBE single point of a slab, in VASP, 5 runs (40 atoms): 1,080 to 4,256 s each on 32 vCPUs (AMD EPYC, Intel Xeon).", "RPBE single point of a partly opened cut, in VASP, 2 runs (40 atoms): 906 to 1,359 s each on 32 vCPUs (AMD EPYC, Intel Xeon).", "r²SCAN+rVV10 single point of the closed cell, in VASP, 2 runs (40 atoms): 1,270 to 1,363 s each on 32 vCPUs (AMD EPYC).", "r²SCAN+rVV10 single point of a slab, in VASP, 4 runs (40 atoms): 2,311 to 4,684 s each on 32 vCPUs (AMD EPYC, Intel Xeon).", "r²SCAN+rVV10 single point of a partly opened cut, in VASP, 2 runs (40 atoms): 1,014 to 1,570 s each on 32 vCPUs (AMD EPYC, Intel Xeon).", "r²SCAN relaxation of the crystal with its guest, in VASP, 2 runs (40 atoms): 2,242 to 2,373 s each on 32 vCPUs (AMD EPYC, Intel Xeon)."]}